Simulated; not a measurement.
{"formula": "WRe3Be8", "space_group": "P3m1", "property": "plasma frequency and Fermi velocity", "method": {"name": "r²SCAN", "program": "The DFT code and BoltzTraP2 26.3.1", "known_error": "In our tests on 28 metals, its plasma frequencies missed the measured ones by 13% in the median and were mostly too high, most of all in the magnets Fe and FeSn, at 1.7 and 2.6 times the measured."}, "notes": ["BoltzTraP2 interpolated the bands from 523 irreducible k-points. The sums over the Fermi surface are at 300 K, without spin–orbit coupling. The plasma frequency is Drude's, unscreened. All electrons are taken to have one mean free path λ, which isn't calculated. Correlations that make electrons heavier are left out."], "structure": {"cell": {"a": 4.373, "c": 7.156}, "sites": [["W", "1a", 0, 0, 0], ["Re", "1a", 0, 0, 0.3767], ["Re", "1b", "1/3", "2/3", 0.4998], ["Re", "1b", "1/3", "2/3", 0.8769], ["Be", "1c", "2/3", "1/3", 0.4401], ["Be", "1c", "2/3", "1/3", 0.9377], ["Be", "3d", 0.4972, 0.5028, 0.1907], ["Be", "3d", 0.836, 0.164, 0.6864]], "relaxed_in": "r²SCAN", "starting_structure": "a guess, made by putting other elements into another crystal's structure, and relaxing or resizing it with learned potentials"}, "values": {"plasma_frequency_eV": 5.06, "rms_fermi_velocity_1e5_m_per_s": 6.36, "resistivity_times_mean_free_path_1e-16_ohm_m2": 12.7, "lowest_plasma_frequency_eV": 4.59, "highest_plasma_frequency_eV": 5.88, "resistivity_times_mean_free_path_along_best_axis_1e-16_ohm_m2": 9.86, "resistivity_times_mean_free_path_along_worst_axis_1e-16_ohm_m2": 14.8}, "ground_state": {"method": "r²SCAN", "program": "dft", "energy_above_hull_meV_per_atom": 0, "magnetic_order": "none"}, "notes_on_the_results": {"notes": ["The plasma frequency is 4.59 eV in the ab plane and 5.88 along c, with a root mean square of 5.06. On their own k-mesh, these sums have 0.24 states per eV and atom at the Fermi level.", "The resistivity times λ is 14.8 × 10⁻¹⁶ Ω m² in the ab plane and 9.86 along c, with a harmonic mean of 12.7."]}, "run_times": {"this_property": ["r²SCAN single point with band energies (12 atoms, 450 k-points, bands at 82 k-points): 8 s on 4 vCPUs (AMD EPYC).", "r²SCAN single point with band energies, 4 runs (12 atoms, 450 k-points): from 8 s (bands at 320 k-points) to 33 s (bands at 211 k-points) on 16 vCPUs, summing to 76 s.", "BoltzTraP2, band interpolation and Boltzmann transport, 3 runs (12 atoms, 5 bands): from 8 s (82 irreducible k-points) to 8 s (523 irreducible k-points) on 4 vCPUs (AMD EPYC), summing to 24 s.", "Together these used 22 vCPU-minutes."]}}